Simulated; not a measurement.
{"interface": "coincidence interface of Mo(110) with two sheets of graphene", "series": ["Clean interfaces of Mo(110) with liners and caps", "Clean interfaces of conductors with two sheets of graphene"], "method": "Plane-wave PAW r²SCAN+rVV10 in our DFT code, at 0 K, with a smooth cutoff centred on 450 eV. The cell is a superlattice of 184 atoms and 112 Å², with no vacuum. The wire, Mo, has its own lattice, and its partner is strained to fit. The atoms and the period were relaxed with 3×2 k-points in the plane and 0.25 eV of Gaussian smearing. The works are from single points with 4×4 k-points and 0.2 eV, extrapolated to no smearing, each with a search for lower electronic states, magnetic ones included. The superlattice's k-points are staggered along z on purpose, for which our DFT code can warn of an asymmetric mesh. A parted cell has 13 Å of vacuum and a dipole correction, and was shaken and relaxed, with the atoms at the superlattice's second interface held. No reconstruction of a bare face was searched for. r²SCAN, rev-vdW-DF2 and RPBE+D4 are single points on those structures, scaled to their own volumes of Mo.", "search": "The learned potentials PET-MAD-XS and PET-MAD proposed forms of a slab, in two independent searches. They made 68 relaxations and 96 short anneals, over translations of one crystal and over the number of Mo atoms at the interface. DFT's low forms then had 16 anneals of 20 ps on another learned potential. The orientation and the partner's termination were chosen, and not searched. The interface was kept sharp, so mixing and reaction weren't tried. r²SCAN+rVV10 relaxed 13 of the forms. The lowest (on the finer mesh, where several were close), or a more symmetric one within 0.03 eV of it, was closed into the superlattice, whose second interface is as cut. That was relaxed again when shaken, and with the potential's likeliest vacancies and extra Mo atoms, and with its first layer made flat. That led to a lower form once, and the last is given.", "known_errors": "On the same structures of nine interfaces with small repeats and no magnetic metal, two of them with compound wires, VASP's r²SCAN (with rVV10 for one), on other k-points, gave works of separation within 0.05 J/m², and within 1.4%, of our DFT code's. In 12 interfaces with elemental wires that were drawn at random, and in five on SiO2, further anneals of twice the length, from another seed, found no form over 0.05 eV lower. No conductor's thickness was tested. A real liner is often amorphous, off its formula, oxidised or mixed with the wire, and a small cell has no widely spaced misfit dislocations.", "lab_check": "This sort missed its lab check, of works of adhesion. Differences between pairs were off by 1.35 J/m², or 143% of their measured size. Ours was the weakest of the one to three interfaces that we calculated for a pair. Those are at 0 K, and their bare faces can be far more reactive than real ones, while most measurements were made hot.", "doubts": ["Some of these results are doubtful; see the notes after them."], "works": {"about": "The work of adhesion parts the two materials, and leaves a perfect face of Mo. It's also the work of separation. The last work parts the wire itself, and leaves its 16 nearest atoms in the cell on the partner, in the nearest minimum.", "work_of_adhesion_J_m2": {"r²SCAN+rVV10": 0.99, "r²SCAN": 0.4, "rev-vdW-DF2": 0.89, "RPBE+D4": 1.18}, "work_of_parting_within_the_wire_J_m2": {"r²SCAN+rVV10": 6.68, "r²SCAN": 6.02, "rev-vdW-DF2": 6.2, "RPBE+D4": 7.05}, "weaker_cut_by_the_works_of_separation_and_of_parting": {"between the materials": ["r²SCAN+rVV10", "r²SCAN", "rev-vdW-DF2", "RPBE+D4"]}}, "r²SCAN+rVV10": {"surface_cells_of_wire_and_partner": [16, 22], "angle_between_their_shortest_lattice_vectors_deg": 6.2, "wire_strain_percent": 0, "partner_principal_strains_percent": [-0.1, -2.6], "wire_thickness_A": 13.3, "partner_thickness_A": 5.9, "wire_atoms_in_a_full_layer": 16, "wire_atoms_added_at_the_interface": 0, "wires_outer_layers": [{"atoms": 16, "spacing_from_the_partners_first_layer_A": 2.43}], "pairs_across_the_interface": {"Mo-C": {"shortest_A": 2.25, "within_2.76_A": {"pairs_per_nm2": 33.1, "mean_A": 2.51}}}, "layers": {"the wire's first layer": {"Mo": {"atoms": 16, "bader_charge_e": 0.19, "range_of_heights_A": 0.13}}, "the partner's first layer": {"C": {"atoms": 44, "bader_charge_e": -0.09, "range_of_heights_A": 0.92}}, "the wire's middle": {"Mo": {"atoms": 32, "bader_charge_e": 0.01}}}, "work_functions_of_the_bare_faces_eV": {"wire": 4.71}, "with_more_or_fewer_of_the_wires_atoms": {"about": "These are on the relaxations' mesh, with atoms taken from or given to bulk Mo. The search's slabs have only about 8 Å of the wire, with a free face, and could slide and rebuild. The defects began in the wire's first two layers, and were relaxed with the period and the second interface held, so the two can differ.", "lowest_formation_energy_found_in_the_superlattice_eV": {"vacancy": 0.64}, "lowest_slab_found_by_atoms_added_eV": {"-3": 1.83, "-2": 1.35, "-1": 0.3, "0": 0.0, "+1": 3.88}}}, "structure": {"about": "The superlattice's repeat, relaxed in r²SCAN+rVV10, in Å. The interface is at z = 9.58, with the wire below it, and x is the wire's [-111].", "cell": [[1.815, 10.267, 0.0], [-9.982, 5.133, 0.0], [1.536, -0.864, 19.158]], "atoms": ["Mo -7.682 7.928 1.731", "Mo -6.782 5.368 1.733", "Mo -5.872 10.496 1.734", "Mo -6.776 13.062 1.735", "Mo -4.966 7.934 1.737", "Mo -4.058 13.064 1.739", "Mo -9.494 5.358 1.740", "Mo -8.588 10.496 1.740", "Mo -0.415 2.791 1.744", "Mo -3.145 10.492 1.745", "Mo 0.488 7.929 1.746", "Mo -4.060 5.368 1.746", "Mo -2.232 7.925 1.749", "Mo -1.323 5.362 1.750", "Mo -0.424 10.496 1.751", "Mo -3.148 2.797 1.755", "Mo -4.959 11.779 3.957", "Mo -4.047 9.208 3.962", "Mo -5.876 6.650 3.962", "Mo -7.684 4.080 3.963", "Mo -6.784 9.213 3.963", "Mo -4.963 4.084 3.966", "Mo -8.594 6.645 3.969", "Mo -7.690 11.784 3.971", "Mo -2.234 11.780 3.971", "Mo -3.140 6.640 3.973", "Mo 1.389 9.216 3.974", "Mo 0.482 4.079 3.974", "Mo -1.323 9.206 3.978", "Mo -2.234 4.078 3.978", "Mo -1.329 1.512 3.979", "Mo -0.422 6.645 3.982", "Mo -5.870 10.497 6.143", "Mo -4.960 7.927 6.157", "Mo -6.779 13.066 6.167", "Mo -3.119 10.506 6.178", "Mo -4.037 13.079 6.179", "Mo -6.783 5.362 6.189", "Mo -4.060 5.371 6.189", "Mo -7.708 7.918 6.191", "Mo 1.367 5.355 6.200", "Mo -3.138 2.815 6.203", "Mo 0.489 0.220 6.207", "Mo -0.404 10.498 6.214", "Mo -0.431 2.783 6.217", "Mo -2.231 7.922 6.217", "Mo -1.343 5.360 6.230", "Mo 0.488 7.933 6.233", "Mo -4.958 11.815 8.299", "Mo -4.078 9.250 8.312", "Mo -6.766 9.189 8.315", "Mo -5.871 6.637 8.331", "Mo -1.336 1.511 8.331", "Mo -7.654 11.747 8.341", "Mo -2.233 4.073 8.349", "Mo -7.693 4.103 8.352", "Mo -4.939 4.072 8.364", "Mo -2.217 11.760 8.381", "Mo -3.151 6.669 8.397", "Mo -8.617 6.665 8.400", "Mo -1.344 9.216 8.405", "Mo 1.377 9.184 8.407", "Mo 0.479 4.096 8.420", "Mo -0.417 6.631 8.429", "C -5.089 10.633 10.435", "C -6.492 10.339 10.467", "C -5.894 8.005 10.475", "C -5.688 12.969 10.494", "C -4.494 8.301 10.524", "C -4.689 11.966 10.527", "C -4.096 9.629 10.543", "C -2.708 9.947 10.552", "C -6.890 9.007 10.562", "C -6.293 6.668 10.591", "C -7.082 12.676 10.595", "C -7.478 11.346 10.600", "C -7.103 4.039 10.602", "C -3.295 12.276 10.620", "C -5.298 5.671 10.636", "C 1.125 5.896 10.642", "C -5.699 4.332 10.650", "C -8.279 8.693 10.682", "C -3.517 7.290 10.697", "C -1.741 8.940 10.704", "C -2.148 7.596 10.716", "C -7.690 6.372 10.716", "C -2.305 11.289 10.731", "C -8.090 5.033 10.748", "C 0.165 6.911 10.766", "C -4.711 3.346 10.779", "C -3.911 5.964 10.792", "C 0.722 4.554 10.799", "C 1.935 8.553 10.828", "C 0.573 8.248 10.849", "C -1.192 6.578 10.861", "C 1.309 2.224 10.873", "C -0.387 9.266 10.907", "C 2.336 9.874 10.978", "C -2.956 4.966 11.087", "C -3.357 3.638 11.123", "C -0.967 11.581 11.130", "C -1.587 5.265 11.131", "C -0.620 4.258 11.151", "C 0.000 10.576 11.193", "C -0.038 1.933 11.238", "C -0.436 0.601 11.245", "C -2.395 2.639 11.318", "C -1.008 2.935 11.359", "C -5.473 10.730 13.515", "C -4.086 11.024 13.556", "C -4.894 8.398 13.664", "C -5.863 9.403 13.680", "C -6.438 11.729 13.681", "C -3.520 8.694 13.700", "C -3.122 10.023 13.720", "C -6.036 13.057 13.738", "C -4.665 13.352 13.743", "C -3.699 12.345 13.768", "C -5.284 7.086 13.942", "C -2.564 7.698 13.980", "C -6.088 4.400 14.004", "C 2.191 6.304 14.019", "C -6.990 14.052 14.034", "C -7.204 9.109 14.049", "C -4.325 6.070 14.054", "C -2.960 6.374 14.087", "C -1.772 10.313 14.091", "C -7.046 5.419 14.098", "C -6.639 6.760 14.107", "C -4.732 4.732 14.127", "C -4.173 2.376 14.132", "C -8.411 5.111 14.133", "C 1.794 4.966 14.169", "C -1.184 7.990 14.183", "C 1.209 7.289 14.190", "C -0.783 9.330 14.216", "C 1.611 8.627 14.218", "C -7.604 7.770 14.231", "C -1.373 11.651 14.260", "C -0.193 6.996 14.263", "C -3.769 3.719 14.279", "C 0.995 2.318 14.279", "C -2.386 4.034 14.284", "C -1.989 5.363 14.285", "C 0.403 4.657 14.289", "C 0.618 9.624 14.300", "C 0.599 0.989 14.321", "C -1.795 1.696 14.327", "C -0.593 5.658 14.356", "C 0.005 3.324 14.389", "C -1.396 3.029 14.396", "C -0.797 0.695 14.408", "Mo -6.158 7.075 16.447", "Mo -5.227 4.489 16.457", "Mo -7.042 9.609 16.457", "Mo -3.430 7.044 16.461", "Mo -7.962 4.524 16.469", "Mo -2.529 12.222 16.480", "Mo 2.043 7.047 16.482", "Mo -1.640 9.649 16.503", "Mo -5.235 12.199 16.531", "Mo -0.707 7.073 16.534", "Mo -4.327 9.641 16.536", "Mo -2.489 4.467 16.540", "Mo 1.085 1.962 16.542", "Mo 1.114 9.608 16.546", "Mo 0.206 4.518 16.552", "Mo -1.604 1.899 16.568", "Mo -4.333 5.789 18.641", "Mo -7.051 5.778 18.645", "Mo -5.225 8.350 18.645", "Mo -6.164 3.215 18.650", "Mo -6.143 10.929 18.655", "Mo -3.436 10.902 18.667", "Mo -2.514 8.336 18.675", "Mo 2.922 8.353 18.676", "Mo 2.047 3.225 18.676", "Mo 1.133 5.791 18.679", "Mo -3.448 3.210 18.683", "Mo 0.205 8.345 18.685", "Mo -0.724 10.902 18.690", "Mo -1.610 5.783 18.705", "Mo 0.210 0.648 18.713", "Mo -0.701 3.216 18.724"]}, "notes_on_the_results": {"doubts": ["The searches didn't all end on one form, so a lower one may have been missed.", "For the superlattice our DFT code warned of dispersion_reference_change (in RPBE+D4).", "For the parted cell our DFT code warned of dispersion_reference_change (in RPBE+D4).", "For the cell that is parted in the wire our DFT code warned of dispersion_reference_change (in RPBE+D4) and unconfirmed_nonmagnetic_state (in r²SCAN+rVV10)."]}, "run_times": ["search for the interface's forms with the learned potentials PET-MAD-XS and PET-MAD, 2 runs (152 atoms): 1,039 to 1,135 s each on 16 vCPUs (AMD EPYC, Intel Xeon).", "r²SCAN+rVV10 relaxation of a bulk crystal, in our DFT code, 2 runs (2 to 4 atoms): 8 to 11 s each on 8 vCPUs (AMD EPYC).", "r²SCAN+rVV10 relaxation, in our DFT code, 6 runs (149 to 153 atoms): 176 to 436 s each on 16 vCPUs (AMD EPYC).", "anneals by molecular dynamics, and relaxations with a learned potential, and not DFT, 4 runs (151 to 152 atoms): 361 to 460 s each on one shared H100.", "r²SCAN+rVV10 relaxation, in our DFT code, 14 runs (151 to 185 atoms): 14 to 35 s each on one H200.", "r²SCAN+rVV10 single point, in our DFT code, 2 runs (152 atoms): 11 to 13 s each on one H200.", "search for the second interface's translation with the learned potential PET-MAD (184 atoms): 176 s on 8 vCPUs (AMD EPYC).", "r²SCAN+rVV10 relaxation, in our DFT code, 13 runs (183 to 185 atoms): 10 to 43 s each on one H100.", "search for vacancies and extra atoms with the learned potential PET-MAD, 2 runs (184 atoms): 268 to 391 s each on 16 vCPUs (AMD EPYC).", "search for rearranged first layers with the learned potential PET-MAD, 2 runs (184 atoms): 210 to 277 s each on 16 vCPUs (AMD EPYC).", "r²SCAN+rVV10 single point, in our DFT code, 5 runs (184 atoms): 13 to 155 s each on one H100.", "r²SCAN+rVV10 relaxation, in our DFT code (183 atoms): 186 s on 32 vCPUs (Intel Xeon).", "r²SCAN relaxation of a bulk crystal, in our DFT code (2 atoms): 8 s on 8 vCPUs (AMD EPYC).", "r²SCAN single point, in our DFT code, 3 runs (184 atoms): 46 to 185 s each on one H100.", "rev-vdW-DF2 relaxation of a bulk crystal, in our DFT code (2 atoms): 10 s on 8 vCPUs (AMD EPYC).", "rev-vdW-DF2 single point, in our DFT code, 3 runs (184 atoms): 35 to 43 s each on one H100.", "RPBE+D4 relaxation of a bulk crystal, in our DFT code (2 atoms): 10 s on 8 vCPUs (AMD EPYC).", "RPBE+D4 single point, in our DFT code, 3 runs (184 atoms): 26 to 40 s each on one H100."]}